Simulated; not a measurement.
{"film": "amorphous In–Ga–Zn oxide (In:Ga:Zn = 1:1:4)", "defect": "an added H₂ molecule", "series": "H₂ molecules in amorphous In–Ga–Zn oxide (In:Ga:Zn = 1:1:4), from site to site", "method": "Plane-wave PAW DFT in our DFT code, at the one k-point (¼, ¼, ¼) and at the film's own fixed lattice. r²SCAN found the structures, with the middle of a smooth cutoff at 330 eV in the searches and then at 540 eV. HSE06, DD-PBE0 and HISS are single points at those structures, at 510 eV. DD-PBE0 has 1/ε∞ = 0.272 of exact exchange, by the film's calculated ε∞, and HISS is a double range-separated hybrid. An even number of electrons was relaxed without spin, and then tested for a lower magnetic state in r²SCAN, but in the hybrids only at saddles with a narrow gap. \"HSE06, relaxed\" is no single point, but has each structure converged again in HSE06. At each charge DFT relaxed starting structures about the site, and for a full shell that stayed there a learned potential proposed more. The lowest form at the site was taken, which needn't be the lowest in the cell. Where hops were searched, it then settled, step by step, into any lower minimum that it reaches with its electrons kept, either over less than 0.2 eV or, if that minimum is no hop away, by a way no higher than its lowest hop. Values are for the settled form unless they say otherwise. Only intact H₂ was searched, and a split pair may lie lower. Its turning is treated as a harmonic vibration, which is crude in a wide void. A hop moves an O or H by over 1.5 Å to another site, or changes what an H is bonded to. It keeps any trapped electrons at every minimum and saddle on its way, and in r²SCAN has a barrier back of at least 0.15 eV. Its barrier is r²SCAN's highest saddle over the start, with no zero-point energy or correction for images. Where it has several, those within 0.1 eV of that one were tested too, and some lower ones, as where its prefactor is large. Its rate adds the waiting time over any of them that lengthens the wait by a quarter or more in some method. An untested one may still be the slowest. A rate is along that one way, and counts no time in any minimum but the start. A hop's end may fall further. A single hop may be undone, so these aren't the activation energies of diffusion. Climbing-image nudged elastic bands (NEBs) ran towards the likeliest neighbouring minima. A saddle was sought at each hump, and any that converged was relaxed down both sides, until saddles, or NEBs with no hump, joined the two ends, or a few rounds had run. The lowest hops found are given, with each sort of end in turn. Rates are from harmonic transition-state theory with quantum modes and no thermal expansion, times Skodje and Truhlar's tunnelling factor for a parabolic barrier. A prefactor is one saddle's rate divided by exp(−barrier/kT), so it includes the zero-point energy, which the barrier leaves out. Every method's rate has r²SCAN's prefactor, in which any other mode within 15 cm⁻¹ of zero counts as 15. The modes are the whole cell's, at the lower cutoff. Structures and charges are r²SCAN's. In, Ga and Zn count as bonded to O within 2.65, 2.35 and 2.5 Å, and to H within 2.45, 2.2 and 2.25. A bond to O is broken or made if it passes that by 0.15 Å on both sides. Coordinates are in Å from the O, the vacant site, the H or the middle of two H.", "film's_making": "The film is modelled by 6 cubic, periodic and stoichiometric cells of 156 atoms, with no surface and no hydrogen of their own. A learned potential cooled each from a melt, at 10 K/ps from 1,900 to 700 K, at no pressure. 2 more of this film's cells were dropped for beginning to crystallise. r²SCAN relaxed the cells to zero pressure, though a cube keeps a shear stress of about 1 GPa, and aged them: it put a vacancy (neutral, and +2) or a proton at each O, or a hydride beside each metal atom, relaxed, undid that and relaxed again, and kept any form that was over 0.04 eV lower with no O–O or metal–metal bond. A wider search can still find lower ones. A sputtered or ALD film isn't made so, and its structure may differ.", "known_errors": "At 34 sites r²SCAN's search was repeated with twice the effort and another seed. Of their 50 lowest barriers, 37 stayed within 0.05 eV. The rest moved by a median of 24%, and three several-fold, mostly as the defect began in another form. At the full cutoff and with opposite finite differences, 12 hops' r²SCAN prefactors moved by 0.08 of a decade (root mean square; 20%), but the harmonic approximation itself wasn't tested. Converged again in cells eight times as large, in r²SCAN at the lower cutoff, 61 barriers moved by 0.10 eV (root mean square; 12% of their mean), and most where the defect rearranges the film widely. Nine more had saddles whose filled level lay over r²SCAN's conduction edge or within 0.3 eV of it, and at least four of those ionised. Even with their electrons kept at the defect, the nine fell by 25% on average (17% in HSE06 at those structures), and two by over 75%. At the same structures, 31 r²SCAN barriers differed in VASP by 0.05 eV (root mean square; 6%). Against the RPA at the same structures, 36 barriers of defects with H were on average 12% lower in r²SCAN, and 7 to 8% in HSE06 and DD-PBE0, while HISS's scattered by 12%. For 24 of bare vacancies, the root mean square difference was 5% in HSE06 and DD-PBE0, 10% in r²SCAN and 14% in HISS.", "lab_check": "We found no measured barrier or rate that is known to be this defect's, so these values are unchecked. Models of films' anneals and transistors' drift that were built on like calculations have missed their tests against measurements.", "cell": {"atoms": "In12 Ga12 Zn48 O84", "side_Å": 12.55, "film's_density_g/cm³": 5.7}, "site": "cell 5, site 94, an O that was chosen beside its cell's widest void", "charges": [{"charge": "0", "start": {"hydrogen_is": "H₂", "hydrogen": [{"nearest_O_Å": 2.574, "other_H_Å": 0.751, "Bader_charge_e": -0.04}, {"nearest_O_Å": 2.369, "other_H_Å": 0.751, "Bader_charge_e": 0.02}]}, "search": "33 relaxations at neighbouring places, 28 NEBs and 34 saddles", "hops": [{"hop": "from H₂ to one H on metal and a hydroxyl", "saddles_on_the_way": 1, "H_moves_Å": [0.53, 1.24], "film's_change": {"furthest_move": "Zn by 1.06 Å", "move_over_0.5_Å": "2 Zn and 1 O", "bonds_broken": "1 Zn–O", "bonds_made": "1 Zn–O"}, "saddle": {"its_unstable_mode_moves_most": "H", "hydrogen": [{"nearest_O_Å": 2.311, "its_metals": "Zn at 1.79 Å (3 O)", "other_H_Å": 0.899, "Bader_charge_e": -0.34}, {"nearest_O_Å": 1.414, "next_O_Å": 2.91, "between_those_O_Å": 3.38, "nearest_O's_metals": "Zn at 1.93 Å (4 O), Zn at 2.01 Å (5 O), In at 2.22 Å (5 O)", "other_H_Å": 0.899, "Bader_charge_e": 0.33}], "atoms_within_3.5_Å_of_the_moving_H_xyz": "H 0.00 0.00 0.00; H -0.08 -0.35 -0.83; O 0.06 0.48 1.33; Zn -0.45 0.88 -2.08; Zn -0.52 -1.25 2.17; In -0.61 2.50 0.69; Zn 1.92 0.51 1.83; O -0.12 2.60 -1.30; O 3.06 -0.26 0.55; O 1.12 -2.59 1.46; O -2.61 1.80 0.56", "imaginary_wavenumber_cm⁻¹": 520}, "end": {"hydrogen_is": "one H on metal and a hydroxyl", "hydrogen": [{"nearest_O_Å": 2.477, "its_metals": "Zn at 1.60 Å (3 O)", "other_H_Å": 1.492, "Bader_charge_e": -0.44}, {"nearest_O_Å": 1.0, "next_O_Å": 2.85, "between_those_O_Å": 3.08, "nearest_O's_metals": "Zn at 2.02 Å (4 O), Zn at 2.08 Å (5 O), In at 2.38 Å (5 O)", "other_H_Å": 1.492, "Bader_charge_e": 0.56}]}, "end_over_the_start_eV": {"r²SCAN": 0.04, "HSE06": -0.01, "DD-PBE0": 0.0, "HISS": 0.08, "HSE06, relaxed": -0.02}, "barrier_eV": {"r²SCAN": 0.42, "HSE06": 0.44, "DD-PBE0": 0.46, "HISS": 0.55, "HSE06, relaxed": 0.44}, "barrier's_range_across_methods": {"eV": 0.13, "percent_of_their_mean": 29}, "repeats": [{"method": "Exact exchange with RPA correlation in our DFT code, on r²SCAN's orbitals, with a screening cutoff of 200 eV and at the same k-point and structures. The program warns of so coarse a mesh, but in one InGaZnO₄ cell a 2×2×2 one moved a level and two barriers by under 0.01 eV (about 1% of a barrier).", "barrier_eV": 0.62}], "zero-point_change_eV": -0.02, "rates": {"100 °C": {"prefactor_THz": 9.8, "log10_of_the_rate_per_second": {"r²SCAN": 7.4, "HSE06": 7.1, "DD-PBE0": 6.8, "HISS": 5.5, "HSE06, relaxed": 7.1}, "range_in_decades": 1.8, "H's_rate_over_D's": 1.9}, "250 °C": {"prefactor_THz": 6.1, "log10_of_the_rate_per_second": {"r²SCAN": 8.8, "HSE06": 8.6, "DD-PBE0": 8.4, "HISS": 7.5, "HSE06, relaxed": 8.6}, "range_in_decades": 1.3, "H's_rate_over_D's": 1.9}, "400 °C": {"prefactor_THz": 4.5, "log10_of_the_rate_per_second": {"r²SCAN": 9.5, "HSE06": 9.4, "DD-PBE0": 9.2, "HISS": 8.5, "HSE06, relaxed": 9.4}, "range_in_decades": 1.0, "H's_rate_over_D's": 1.8}}}, {"hop": "from H₂ to one H on metal and a hydroxyl", "saddles_on_the_way": 1, "H_moves_Å": [0.59, 1.7], "film's_change": {"furthest_move": "Zn by 1.07 Å", "move_over_0.5_Å": "1 Zn and 2 O", "bonds_broken": "3 Zn–O", "bonds_made": "1 Zn–O"}, "saddle": {"its_unstable_mode_moves_most": "H", "hydrogen": [{"nearest_O_Å": 2.324, "its_metals": "Zn at 1.82 Å (3 O)", "other_H_Å": 0.88, "Bader_charge_e": -0.32}, {"nearest_O_Å": 1.447, "next_O_Å": 2.53, "between_those_O_Å": 2.64, "nearest_O's_metals": "In at 2.04 Å (5 O), In at 2.07 Å (6 O)", "its_metals": "Zn at 2.21 Å (3 O)", "other_H_Å": 0.88, "Bader_charge_e": 0.31}], "atoms_within_3.5_Å_of_the_moving_H_xyz": "H 0.00 0.00 0.00; H 0.83 0.28 -0.08; O -1.34 -0.54 -0.02; Zn 0.77 1.55 -1.39; O -0.88 0.88 -2.20; In -1.17 -1.40 -1.89; Zn -1.93 1.95 -0.83; O 1.20 1.30 2.37; Zn 0.74 -0.55 2.90; O -1.39 2.45 1.23; In -2.27 -1.34 1.62; O -0.43 -2.30 2.16; O 1.09 -1.54 -2.68; O -1.42 0.02 3.11; Zn 1.00 -3.07 1.15; O 1.14 3.23 -0.57; In 0.62 3.13 1.43", "imaginary_wavenumber_cm⁻¹": 487}, "end": {"hydrogen_is": "one H on metal and a hydroxyl", "hydrogen": [{"nearest_O_Å": 2.6, "its_metals": "Zn at 1.59 Å (3 O)", "other_H_Å": 1.694, "Bader_charge_e": -0.42}, {"nearest_O_Å": 0.982, "next_O_Å": 2.65, "between_those_O_Å": 2.72, "nearest_O's_metals": "In at 2.09 Å (5 O), In at 2.11 Å (6 O)", "other_H_Å": 1.694, "Bader_charge_e": 0.58}]}, "end_over_the_start_eV": {"r²SCAN": 0.11, "HSE06": 0.08, "DD-PBE0": 0.09, "HISS": 0.11, "HSE06, relaxed": 0.07}, "barrier_eV": {"r²SCAN": 0.62, "HSE06": 0.64, "DD-PBE0": 0.66, "HISS": 0.71, "HSE06, relaxed": 0.64}, "barrier's_range_across_methods": {"eV": 0.08, "percent_of_their_mean": 13}, "zero-point_change_eV": 0.0, "rates": {"100 °C": {"prefactor_THz": 10.0, "log10_of_the_rate_per_second": {"r²SCAN": 4.6, "HSE06": 4.4, "DD-PBE0": 4.1, "HISS": 3.5, "HSE06, relaxed": 4.4}, "range_in_decades": 1.1, "H's_rate_over_D's": 1.7}, "250 °C": {"prefactor_THz": 7.6, "log10_of_the_rate_per_second": {"r²SCAN": 6.9, "HSE06": 6.7, "DD-PBE0": 6.6, "HISS": 6.1, "HSE06, relaxed": 6.8}, "range_in_decades": 0.8, "H's_rate_over_D's": 1.8}, "400 °C": {"prefactor_THz": 6.0, "log10_of_the_rate_per_second": {"r²SCAN": 8.1, "HSE06": 8.0, "DD-PBE0": 7.9, "HISS": 7.5, "HSE06, relaxed": 8.0}, "range_in_decades": 0.6, "H's_rate_over_D's": 1.7}}}, {"hop": "H₂ moves to another place", "saddles_on_the_way": 1, "H_moves_Å": [5.0, 5.66], "film's_change": {"furthest_move": "Zn by 0.03 Å"}, "saddle": {"its_unstable_mode_moves_most": "H", "hydrogen": [{"nearest_O_Å": 1.94, "its_metals": "In at 2.23 Å (6 O)", "other_H_Å": 0.759, "Bader_charge_e": 0.05}, {"nearest_O_Å": 2.108, "its_metals": "Zn at 2.16 Å (4 O), In at 2.32 Å (6 O)", "other_H_Å": 0.759, "Bader_charge_e": -0.07}], "atoms_within_3.5_Å_of_the_moving_H_xyz": "H 0.00 0.00 0.00; H 0.08 -0.56 -0.50; O 0.10 0.01 2.11; Zn 1.61 -0.86 1.16; In -0.74 0.83 -2.04; O -1.51 1.84 -0.23; In -1.79 0.96 1.61; O -0.21 -1.36 -2.25; O 2.30 -1.50 -0.48; O 1.64 0.60 -2.74; Zn 1.22 -2.57 -1.66; O -3.20 -0.72 1.03; Zn 3.04 -0.11 -1.60", "imaginary_wavenumber_cm⁻¹": 265}, "end": {"hydrogen_is": "H₂", "hydrogen": [{"nearest_O_Å": 2.491, "other_H_Å": 0.749, "Bader_charge_e": -0.07}, {"nearest_O_Å": 2.353, "other_H_Å": 0.749, "Bader_charge_e": 0.05}]}, "end_over_the_start_eV": {"r²SCAN": 0.03, "HSE06": 0.02, "DD-PBE0": 0.02, "HISS": 0.02, "HSE06, relaxed": 0.02}, "barrier_eV": {"r²SCAN": 0.73, "HSE06": 0.7, "DD-PBE0": 0.69, "HISS": 0.67, "HSE06, relaxed": 0.7}, "barrier's_range_across_methods": {"eV": 0.05, "percent_of_their_mean": 8}, "zero-point_change_eV": 0.08, "rates": {"100 °C": {"prefactor_THz": 0.08, "log10_of_the_rate_per_second": {"r²SCAN": 1.1, "HSE06": 1.4, "DD-PBE0": 1.6, "HISS": 1.8, "HSE06, relaxed": 1.4}, "range_in_decades": 0.7, "H's_rate_over_D's": 1.0}, "250 °C": {"prefactor_THz": 0.11, "log10_of_the_rate_per_second": {"r²SCAN": 4.1, "HSE06": 4.3, "DD-PBE0": 4.4, "HISS": 4.6, "HSE06, relaxed": 4.3}, "range_in_decades": 0.5, "H's_rate_over_D's": 1.2}, "400 °C": {"prefactor_THz": 0.13, "log10_of_the_rate_per_second": {"r²SCAN": 5.7, "HSE06": 5.9, "DD-PBE0": 5.9, "HISS": 6.1, "HSE06, relaxed": 5.8}, "range_in_decades": 0.4, "H's_rate_over_D's": 1.3}}}]}], "note_on_the_runs": "A run of rough relaxations has up to four, with the time of all and the steps of the longest.", "run_times": ["rough r²SCAN relaxations of a search, in our DFT code, 9 runs (158 atoms): 104 to 587 s each on 8 vCPUs (AMD EPYC).", "rough r²SCAN bands, with their saddles and descents, in our DFT code, 28 runs (158 atoms): 230 to 1,841 s each on 8 vCPUs (AMD EPYC, Intel Xeon).", "r²SCAN saddle search and single point, in our DFT code, 3 runs (158 atoms): 253 to 330 s each on 8 vCPUs (AMD EPYC).", "single points in HSE06, DD-PBE0, HISS, with the search for lower states, in our DFT code, 6 runs (158 atoms): 38 to 54 s each on one H200.", "HSE06 saddle search and single point, in our DFT code, 3 runs (158 atoms): 30 to 32 s each on one H200.", "r²SCAN relaxation and single point, in our DFT code, 3 runs (158 atoms): 190 to 307 s each on 8 vCPUs (AMD EPYC, Intel Xeon).", "HSE06 relaxation and single point, in our DFT code, 3 runs (158 atoms): 22 to 26 s each on one H200.", "the whole cell's rough r²SCAN force constants, by finite differences, in our DFT code, 4 runs (158 atoms): 153 to 178 s each on one H200.", "single point with r²SCAN, then the RPA, in our DFT code, 2 runs (158 atoms): 75 to 77 s each on one H200."]}